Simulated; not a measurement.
{"property": "segregation of a dopant, solute or vacancy to a planar fault", "host": "BAs", "host_structure": "zinc-blende", "fault": "coherent twin boundary on (1 1 1)", "guest": "Bi on a site of As, neutral", "series": ["Guests on sites of As at the coherent twin boundary on (1 1 1) in zinc-blende BAs"], "definition": "A segregation energy is that of the cell with the guest at a site, less that with it at the reference, 7.3 Å from the fault's middle. A negative one means that the fault binds the guest. The twin is a rotated one, which keeps the crystal's polarity. The record is for this charge alone, which needn't be the stable one.", "method": "r²SCAN in VASP 6.6.1, with plane waves and PAW, in a fixed periodic cell of 288 sites, in which the faults lie 17 Å apart and the guest 11.7 Å from its images. The learned potential PET-MAD, which knows no charge, relaxed 24 starts, with the guest or its neighbours pushed off each site. r²SCAN relaxed every atom, from each ideal site, shaken and without symmetry. It took the PAW files As, B and Bi_d, and our own optimiser moved the atoms. Any Bader charges are critic2's, on VASP's grid, and any moments are within the PAW spheres. The plane waves had a cutoff of 400 eV, with Gaussian smearing of 0.01 eV, and energies are taken to zero width. The k-mesh was 2×2×1, shifted off Γ. Each final structure was run with and without spin, unless it had closed shells and a gap of over 0.4 eV, and the lower state kept. HSE06 and PBEsol repeated the main sites as single points on r²SCAN's structures, at 400 and 400 eV. The structures were scaled by 0.998 for PBEsol, which brings the pure host to that functional's own volume. HSE06 began from r²SCAN's spin, at the one k-point (¼, ¼, ¼) and with a coarser grid for the orbitals, and its energies add r²SCAN's change from those to its own mesh and grid. There is no spin–orbit coupling, and no vibration or temperature. Neighbours are listed out to 2.53 Å, or to 1.22 times the nearest one's distance if that is more. The clean fault's and the perfect crystal's values are from smaller cells, with their own meshes and cutoffs.", "known_errors": "No segregation energy has been checked against a measurement. Wider or longer cells moved ten guests' energies by 0.003 eV (3%) on average, and at most by 0.019. A search with about three times the starts, and harder shakes, changed one of 32 cases drawn at random by over 0.01 eV: an interstitial H, by 0.08. None of those guests had a lone pair. Any checks and tests that are quoted were made in another program, our DFT code, on like cells. On 33 cases in semiconductors, the two programs' segregation energies differed on average by 0.005 eV (2%) in r²SCAN and 0.004 (2%) in HSE06, and at most by 0.04 of 1.5 eV.", "segregation_energy_on_the_site_nearest_the_fault's_middle_eV": {"r2SCAN": -0.104, "HSE06": -0.096, "PBEsol": -0.095}, "agreement": "The methods agree on the sign. They span 0.009, or 9% of their mean size.", "sites": [{"height_ang": 1.05, "segregation_energy_eV": {"r2SCAN": -0.104, "HSE06": -0.096, "PBEsol": -0.095}, "r2SCAN": {"without_the_guest": {"stacking": "hexagonal", "neighbours_ang": "3 B at 2.074, 1 B at 2.094"}, "neighbours_ang": "3 B at 2.266, 1 B at 2.280", "move_off_the_site_ang": 0.01, "bader_charge_e": 0.3, "gap_on_a_mesh_that_misses_the_band_edges_eV": 1.7}}, {"height_ang": -1.74, "segregation_energy_eV": {"r2SCAN": -0.026, "HSE06": -0.022, "PBEsol": -0.022}, "r2SCAN": {"without_the_guest": {"stacking": "cubic", "neighbours_ang": "4 B at 2.073"}, "neighbours_ang": "4 B at 2.265", "move_off_the_site_ang": 0.01, "bader_charge_e": 0.4, "gap_on_a_mesh_that_misses_the_band_edges_eV": 1.7}}, {"height_ang": 3.81, "segregation_energy_eV": {"r2SCAN": 0.004}, "r2SCAN": {"without_the_guest": {"stacking": "cubic", "neighbours_ang": "4 B at 2.071"}, "neighbours_ang": "4 B at 2.261", "move_off_the_site_ang": 0.0, "bader_charge_e": 0.3, "gap_on_a_mesh_that_misses_the_band_edges_eV": 1.71}}, {"height_ang": -4.5, "segregation_energy_eV": {"r2SCAN": 0.001}, "r2SCAN": {"without_the_guest": {"stacking": "cubic", "neighbours_ang": "4 B at 2.073"}, "neighbours_ang": "4 B at 2.263", "move_off_the_site_ang": 0.0, "bader_charge_e": 0.3, "gap_on_a_mesh_that_misses_the_band_edges_eV": 1.7}}, {"height_ang": 6.57, "segregation_energy_eV": {"r2SCAN": 0.0}, "r2SCAN": {"without_the_guest": {"stacking": "cubic", "neighbours_ang": "4 B at 2.073"}, "neighbours_ang": "4 B at 2.263", "move_off_the_site_ang": 0.0, "bader_charge_e": 0.3, "gap_on_a_mesh_that_misses_the_band_edges_eV": 1.71}}, {"height_ang": -7.26, "role": "the reference", "stands_at_eV": 0.0, "r2SCAN": {"without_the_guest": {"stacking": "cubic", "neighbours_ang": "4 B at 2.073"}, "neighbours_ang": "4 B at 2.263", "move_off_the_site_ang": 0.0, "bader_charge_e": 0.3, "gap_on_a_mesh_that_misses_the_band_edges_eV": 1.71}}], "change_in_the_fault's_energy_for_each_percent_of_those_sites_mJ_per_m2": {"about": "It's an estimate for dilute guests spread at random, with no segregation. One part sums the energies on the 4 atomic planes of As nearest the fault, and is uncertain by about 0.3, from the reference alone. The other is from the fault's own stress, as each per cent changes the lattice by +0.142%, taken as alike along all axes.", "r2SCAN": -0.4, "its_parts": {"from_the_sites": -2.0, "from_the_lattice": 1.6}}, "relaxation_volume_at_the_reference_from_the_cell's_pressure_r2SCAN_ang3": 11.7, "clean_fault_r2SCAN": {"energy_mJ_per_m2": 15.7, "expansion_along_the_normal_ang": 0.021, "volume_for_each_site_ang3": 13.73}, "perfect_crystal_r2SCAN": {"space_group": "F-43m (216)", "unstrained_cell_to_which_the_indices_refer": {"a_ang": 4.787, "b_ang": 4.787, "c_ang": 4.787, "alpha": 90.0, "beta": 90.0, "gamma": 90.0}, "bulk_modulus_at_fixed_shape_and_sites_GPa": 142, "unstrained_gap_on_its_own_denser_mesh_eV": 1.4}, "structures_r2SCAN": {"about": "The atoms are those nearest the guest, in Å from it, with z along the fault's normal.", "cell_ang": [[10.154, -5.862, 0.0], [0.0, 11.725, 0.0], [0.0, 0.0, 33.204]], "at_a_height_of_1.05_ang": ["Bi 0.000 0.000 0.000", "B 1.846 1.066 0.768", "B 0.000 -2.132 0.768", "B -1.846 1.066 0.768", "B 0.001 0.000 -2.280", "As 1.725 2.963 0.016", "As 3.428 0.013 0.016", "As -1.703 -2.975 0.016", "As 1.703 -2.975 0.016", "As -3.428 0.012 0.016", "As -1.725 2.963 0.016", "As 1.720 0.993 2.809", "As -0.001 -1.987 2.809", "As -1.722 0.994 2.809", "As 0.001 -1.972 -2.823", "As -1.708 0.987 -2.823", "As 1.709 0.986 -2.823"], "at_the_reference": ["Bi 0.000 0.000 0.000", "B -1.845 -1.066 0.758", "B 1.846 -1.066 0.758", "B 0.000 2.131 0.758", "B 0.000 0.000 -2.265", "As 1.705 2.973 0.007", "As 3.427 -0.010 0.008", "As -1.722 -2.963 0.008", "As 1.722 -2.963 0.008", "As -3.427 -0.010 0.008", "As -1.705 2.972 0.008", "As 1.708 0.986 -2.809", "As 0.000 -1.973 -2.810", "As -1.708 0.986 -2.809", "As -1.722 -0.994 2.800", "As 1.722 -0.994 2.800", "As 0.000 1.988 2.800"]}, "run_times": ["r²SCAN relaxation of the perfect crystal, in VASP (2 atoms): 78 s on 16 vCPUs (AMD EPYC).", "r²SCAN relaxation of a fault, with single points of it and of the perfect crystal, in VASP (24 atoms): 210 s on 32 vCPUs (AMD EPYC).", "a search of a guest's sites and forms on the learned potential PET-MAD (288 atoms): 258 s on 16 vCPUs (AMD EPYC).", "r²SCAN runs of the wide cell without a guest, in VASP, 2 runs (288 atoms): 1,017 to 4,587 s each on 32 vCPUs (AMD EPYC, Intel Xeon).", "r²SCAN relaxation and single point of a guest at one site, in VASP, 6 runs (288 atoms): 3,080 to 5,210 s each on 32 vCPUs (AMD EPYC, Intel Xeon).", "HSE06 single points on r²SCAN's structures, in VASP, 3 runs (288 atoms): 4,862 to 6,118 s each on 32 vCPUs (AMD EPYC, Intel Xeon).", "PBEsol search for the perfect crystal's volume, in VASP (2 atoms): 12 s on 16 vCPUs (AMD EPYC).", "PBEsol single points on r²SCAN's structures, in VASP, 3 runs (288 atoms): 350 to 597 s each on 32 vCPUs (AMD EPYC, Intel Xeon)."]}